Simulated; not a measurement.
{"formula": "FrVP2S7", "space_group": "C2", "property": "magnetic ground state among collinear orders", "method": {"name": "r²SCAN+rVV10", "program": "dft", "known_error": "On insulators without a U in our tests, it told rightly whether a magnet has a net moment or is an antiferromagnet in 124 of 135, missed measured ordered moments by 0.4 μB on average, and gave an order to 9 of 22 that really have none."}, "notes": ["The moments are spins alone, and a site's is that within a sphere whose radius is about 0.4 of its atom's shortest bond.", "The values with spin–orbit coupling rest on a further run, with no atom moved and the spins started along c. All the others leave it out.", "Nearly all the compounds of Fr from which the hull is built are copies of like elements' compounds, so a missing competing phase is likelier than usual.", "Without a U, the gap in r²SCAN+rVV10 of a compound with moments on an open d shell can be several times too narrow."], "caution": "Some of these results are doubtful; see the notes after them.", "structure": {"cell": {"a": 8.63, "b": 9.533, "c": 6.839, "beta": 97.97}, "sites": [["Fr", "2a", 0, 0, 0], ["V", "2b", 0, 0.3954, 0.5], ["P", "4c", 0.1968, 0.7532, 0.5808], ["S", "2b", 0, 0.8895, 0.5], ["S", "4c", 0.1276, 0.581, 0.7155], ["S", "4c", 0.1585, 0.3699, 0.2273], ["S", "4c", 0.1924, 0.2325, 0.6612]], "relaxed_in": "r²SCAN+rVV10", "starting_structure": "a guess, made by putting other elements into another crystal's structure, with its cell estimated from like compounds, by learned potentials and a fit to DFT's volumes"}, "values": {"magnetic_order": "antiferromagnetic", "kind_of_order_is_decided_in_this_method": true, "net_moment_μB_per_formula_unit": 0.0, "site_moments_μB": {"V": [1.69, -1.69]}, "with_spin_orbit": {"sizes_of_spin_moments_μB": {"V": 1.69}}, "without_it_on_the_same_k_points": {"sizes_of_spin_moments_μB": {"V": 1.69}}, "list_of_orders": [{"order": "the ground state's order (spins opposed in all of the V–V pairs at 6.43 Å and none at 6.84 Å)", "energy_meV_per_magnetic_atom": -3.7}, {"order": "spins opposed in all of the V–V pairs at 6.43 Å and all at 6.84 Å", "energy_meV_per_magnetic_atom": -3.6}, {"order": "spins opposed in half of the V–V pairs at 6.43 Å and all at 6.84 Å", "energy_meV_per_magnetic_atom": -2.1}, {"order": "spins opposed in half of the V–V pairs at 6.43 Å and none at 6.84 Å", "energy_meV_per_magnetic_atom": -2.1}, {"order": "parallel spins", "energy_meV_per_magnetic_atom": 0}]}, "ground_state": {"method": "r²SCAN+rVV10", "program": "dft", "energy_above_hull_meV_per_atom": 0}, "notes_on_the_results": {"notes": ["By their coarse meshes of k-points, the list's energies can be several meV off.", "Spins are opposed in all of the V–V pairs at 6.43 Å and in none at 6.84 Å. The spins form alternating (010) layers, 4.8 Å apart. With its spins parallel, the net moment is 2.00 μB per formula unit, which counts the spin outside the spheres too.", "This is the lowest state found from seven collinear starts. The list's distances and energies, per V, are from rougher runs with fewer k-points, on the structure relaxed from parallel spins. With the full k-points, and relaxed only where that promised a gain, this state lies 3.7 meV per V below parallel spins. Relaxing this order promised next to no gain, so its structure is the one to which the parallel start relaxed. The list leaves out further states, from +0.1 up."]}}